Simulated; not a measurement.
{"formula": "Tl3AtF2", "space_group": "P2_1/m", "property": "electric field gradients and quadrupole couplings", "method": {"name": "r²SCAN+rVV10", "program": "dft", "known_error": "In our tests on 74 crystals, 83 quadrupole couplings of various elements lay typically 10% from the measured ones, and within 25% four times in five, though small ones can be far off."}, "notes": ["The gradients are for atoms at rest. Vzz is the tensor's principal value of largest size. A site's number counts its element's sites in the structure's order.", "Spin–orbit coupling is left out, which can move the gradients at and beside Tl and At. In our tests it moved some heavy elements' by next to nothing, and Bi's in Bi₂Se₃ by over half.", "The remaining notes are on the crystal's structure and ground state.", "Nearly all the compounds of At from which the hull is built are copies of like elements' compounds, so a missing competing phase is likelier than usual.", "Spin–orbit coupling, left out unless a result names it, is strong in At. In our r²SCAN tests it raised four astatides' formation energies by 0.2 eV per At atom, lowered KAtF₄'s by as much, and narrowed the astatides' gaps by up to 0.9 eV.", "Without spin–orbit coupling, the gap in r²SCAN+rVV10 of a halide of Tl or Pb is typically about 10% too narrow.", "With spin–orbit coupling a gap in r²SCAN+rVV10 is usually too narrow, so it needn't be nearer the real one than the gap without."], "caution": "Some of these results are doubtful; see the notes after them.", "values": {"sites": {"Tl1": {"Vzz_1e21_V_per_m2": -12.7, "asymmetry": 0.76}, "Tl2": {"Vzz_1e21_V_per_m2": -3.29, "asymmetry": 0.26}, "Tl3": {"Vzz_1e21_V_per_m2": -7.27, "asymmetry": 0.91}, "At": {"Vzz_1e21_V_per_m2": 8.89, "asymmetry": 0.96, "Vzz_axis": "at 34° to its shortest bond (to Tl)"}, "F": {"Vzz_1e21_V_per_m2": 1.87, "asymmetry": 0.32}}}, "structure": {"cell": {"a": 7.253, "b": 6.287, "c": 7.385, "beta": 98.66}, "sites": [["Tl", "2e", 0.123, 0.25, 0.4499], ["Tl", "2e", 0.17, 0.25, 0.9354], ["Tl", "2e", 0.6273, 0.25, 0.7978], ["At", "2e", 0.625, 0.25, 0.3219], ["F", "4f", 0.0978, 0.5028, 0.1944]], "relaxed_in": "r²SCAN+rVV10", "starting_structure": "a guess, made by putting other elements into another crystal's structure, with its cell estimated from like compounds, by learned potentials and a fit to DFT's volumes"}, "ground_state": {"method": "r²SCAN+rVV10", "program": "dft", "energy_above_hull_meV_per_atom": 3, "magnetic_order": "none"}, "notes_on_the_results": {"notes": ["By Löwdin's projections, At's p orbital along the axis of Vzz holds 1.69 electrons, and the two across it 1.73 each on average. These counts move charge from anions to cations, so they compare only between sites with like neighbours, and to about 0.03 electron. In our tests an imbalance of under 0.2 electron followed the gradient poorly.", "We haven't compared a gradient at Tl1, Tl2, Tl3 and At with measurement, so the known error doesn't cover it.", "Where the asymmetry is near 1, Vzz's sign and axis say little."]}, "run_times": {"this_property": ["r²SCAN+rVV10 single point with electric field gradients (12 atoms, 120 k-points): 13 s on 16 vCPUs (Intel Xeon).", "r²SCAN+rVV10 single point (12 atoms, 120 k-points): 8 s on 16 vCPUs (AMD EPYC).", "Together these used 5.6 vCPU-minutes."]}}